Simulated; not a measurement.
{"property": "nucleation of a metal on a surface: a small cluster, flat against heaped", "metal": "W", "atoms": 5, "substrate": "fluorinated α-Al₂O₃(0001), with 15.3 bridging F per nm²", "series": ["W clusters on fluorinated α-Al₂O₃(0001), with 15.3 bridging F per nm², by the number of atoms", "Clusters of 5 atoms on fluorinated α-Al₂O₃(0001), with 15.3 bridging F per nm², by the metal", "Clusters of 5 W atoms, by the substrate"], "slab": "The slab was cut from the bulk crystal, with 4 Al–O₃–Al layers, of which the lowest is held. Each outer Al and its three O were replaced by three F. Its back has the same ending, which is held too. Its cell has 126 atoms.", "method": "Plane-wave PAW DFT, with a dipole correction, a 2×2 k-mesh and 0.03 eV of Gaussian smearing, from which the energies are extrapolated to none. r²SCAN+rVV10 (cutoff 570 eV) chose the structures. PBEsol (510 eV) and rev-vdW-DF2 (510 eV) relaxed those again wherever they give a value, with no wider search. All are on r²SCAN+rVV10's lattice. In the DFT code each final energy had a search for lower electronic states with collinear spins, which doesn't try every magnetic order. There is no spin–orbit, zero-point or thermal term, and no vibrations were calculated. The free atom is in each method's lowest state, which needn't be the real atom's.", "search": "The learned potentials PET-MAD-S v1.6.0 and PET-OMat-S v1.0.0 (with D3) and a third one relaxed 506 random, grown and altered starts, and any that split or came within 4.3 Å of its periodic image was dropped. r²SCAN+rVV10 at 450 eV on a 1×1 k-mesh shifted off Γ began to relax 20 of their low structures, and went on with 10, of which 3 had the full settings. A potential also chose some of the relaxations' steps, but every structure here ends on DFT's own forces (at most 0.06 eV/Å, or 0.08 in the other relaxed methods).", "definitions": "A cluster is heaped if an atom sits on top of others, or stands over 1.2 Å above one and clearly further from the slab, so an upright one counts. Any other is called flat, and can be tilted, puckered or even three-dimensional. Either may be a saddle. One under which a bond of the slab has parted counts apart, as reacted. Reactions, alloying and defects weren't searched for. But for their difference, the energies are of the lower of flat and heaped, and a positive binding is a gain.", "known_errors": "This method missed our own marks against measurements. In r²SCAN+rVV10, dimers' binding on metals had a median error of 47% (0.09 eV; always guessing the measured median gives 34%), too strong in 6 of 14, with the right sign in 10 of 11 changes over 0.1 eV. Lone atoms' binding, nearly all on metals, had a median error of 26% (0.53 eV; always guessing the measured median gives 15%), too strong in 21 of 26, with the right sign in 48 of 62 changes over 0.1 eV. Whether the flat cluster of six is the lower gave the observed wetting in 50 of 59 pairs, and wrongly said 'wets' in 9 and 'does not wet' in 0, while guessing that metals alone are wetted gets 50. No nitride, silica or passivated face was among these. A search of twice the effort from another seed, on 25 random pairs of this sort, ended over 0.1 eV lower for 8 of 129 structures and as much higher for 1 (by at most 1.2 eV, or 11% of that one's binding against free atoms). It found 6 forms that the first hadn't, and missed 3. With a denser mesh (and a metal one layer thicker) or a wider sheet, the binding per atom of 12 clusters of four against free atoms moved by at most 0.09 eV (2%). Heaped less flat moved by at most 0.11 eV (10% of its mean size), but for one case whose new search missed the lowest heap, by 2.0 eV.", "doubts": ["Some of these results are doubtful; see the notes after them."], "energies_eV": {"binding per atom, against lone adatoms": {"r²SCAN+rVV10": 3.83, "PBEsol": 4.88, "rev-vdW-DF2": 4.56}, "binding of the last atom, against a lone adatom": {"r²SCAN+rVV10": 5.89, "PBEsol": 7.01, "rev-vdW-DF2": 6.5}, "energy per atom over the bulk metal": {"r²SCAN+rVV10": 4.36, "PBEsol": 4.26, "rev-vdW-DF2": 4.02}, "binding per atom, against free atoms": {"r²SCAN+rVV10": 3.99, "PBEsol": 4.89, "rev-vdW-DF2": 4.71}, "binding against two clusters, of 3 and 2 atoms": {"r²SCAN+rVV10": 7.27, "PBEsol": 7.76, "rev-vdW-DF2": 6.95}}, "agreement_on_the_sign": {"binding per atom, against lone adatoms": "all 3 methods agree"}, "forms_not_found": {"flat": "Of the flat structures that r²SCAN+rVV10 followed, 6 became heaped."}, "reacted_over_the_lowest_intact_in_r²SCAN+rVV10_eV": -1.22, "structures_in_r²SCAN+rVV10": {"surface_cell_ang": [[12.58, 0.0], [-6.29, 10.89]], "heaped": {"shape": "three-dimensional", "raised_atoms": 4, "distances_between_neighbours_ang": [2.3, 2.31, 2.33, 2.42, 2.42, 2.44, 2.45, 2.8, 2.82], "each_atom's_nearest_in_the_slab_ang": ["F 4.10", "F 5.12", "F 4.00", "F 2.36", "F 4.26"], "heights_over_the_clean_slab's_highest_atom_but_H_ang": [4.03, 5.17, 3.84, 2.42, 4.03], "largest_move_of_a_slab_atom_but_H_ang": 0.07, "bader_charge_e": 0.09, "atoms'_Hirshfeld_moments_muB": [0.0, -0.1, -0.2, 0.2, 0.0], "moment_of_the_cell_muB": 0.0, "highest_filled_and_lowest_empty_level_on_the_mesh_from_the_vacuum_eV": [-3.72, -2.9], "binding_within_the_cluster_lifted_off_and_frozen_eV": 19.25, "binding_of_that_frozen_cluster_to_the_slab_eV": 0.72, "distance_to_its_periodic_image_ang": 9.6, "atoms_from_its_middle_ang": ["W 0.10 -1.81 0.13", "W 0.96 -0.01 1.27", "W -1.50 0.00 -0.06", "W 0.34 0.02 -1.48", "W 0.11 1.81 0.13"], "nearest_slab_atoms_ang": ["F 0.55 0.16 -3.83", "F -0.49 -2.12 -3.92"]}, "reacted": {"shape": "three-dimensional", "distances_between_neighbours_ang": [2.33, 2.34, 2.35, 2.39, 2.45, 2.47, 2.49, 2.78, 2.85], "each_atom's_nearest_in_the_slab_ang": ["F 4.16", "F 2.18, F 2.36", "Al 3.92", "F 2.29", "Al 2.61"], "heights_over_the_clean_slab's_highest_atom_but_H_ang": [4.0, 2.01, 4.15, 2.29, 3.46], "slab_bonds_parted": {"Al–Al": 1, "Al–O": 3}, "largest_move_of_a_slab_atom_but_H_ang": 1.8, "bader_charge_e": 0.59, "atoms'_Hirshfeld_moments_muB": [0.2, -0.1, 0.3, 0.4, -0.7], "moment_of_the_cell_muB": 0.0, "highest_filled_and_lowest_empty_level_on_the_mesh_from_the_vacuum_eV": [-4.01, -3.14], "distance_to_its_periodic_image_ang": 9.6, "atoms_from_its_middle_ang": ["W 0.92 -0.81 0.82", "W 0.92 0.40 -1.17", "W 0.40 1.51 0.97", "W -0.70 -1.47 -0.89", "W -1.54 0.37 0.28"], "nearest_slab_atoms_ang": ["F 2.23 0.80 -2.86", "F -1.29 -2.16 -2.99", "F -0.28 0.78 -3.17", "Al -1.86 1.09 -2.21", "F 1.70 -1.66 -3.18", "F 0.83 2.94 -3.17"]}}, "lone_adatom": {"binding_against_the_free_atom_eV": {"r²SCAN+rVV10": 0.17, "PBEsol": 0.01, "rev-vdW-DF2": 0.15}, "in_r²SCAN+rVV10": {"each_atom's_nearest_in_the_slab_ang": ["F 3.48"], "heights_over_the_clean_slab's_highest_atom_but_H_ang": [2.99], "largest_move_of_a_slab_atom_but_H_ang": 0.0, "bader_charge_e": 0.05, "atoms'_Hirshfeld_moments_muB": [5.9], "moment_of_the_cell_muB": 6.0, "highest_filled_and_lowest_empty_level_on_the_mesh_from_the_vacuum_eV": [-4.28, -1.93]}}, "free_atom's_unpaired_electrons": {"r²SCAN+rVV10": 6.0, "PBEsol": 6.0, "rev-vdW-DF2": 6.0, "HSE06+D3(BJ)": 6.0}, "bulk_metal_cohesive_energy_eV": {"r²SCAN+rVV10": 8.35, "PBEsol": 9.14, "rev-vdW-DF2": 8.73}, "clean_slab_in_r²SCAN+rVV10": {"band_edges_from_the_vacuum_on_a_3x3_mesh_through_Gamma_eV": [-9.32, -1.61]}, "other_runs": "Those of the lone adatom, the clean slab and the other references are in this pair's record of two atoms, and each smaller cluster's in its own.", "notes_on_the_results": {"doubts": ["With 5 W a reacted structure lies lower in r²SCAN+rVV10, so the intact ones that the energies use are only metastable.", "The program questioned the state or energy of the heaped cluster in r²SCAN+rVV10 (unconfirmed_state)."]}, "run_times": ["relaxations with a learned potential, and not DFT, 4 runs (131 atoms): 2 to 80 s each on one shared H100.", "search for a cluster's structures on the learned potential PET-MAD-S v1.6.0 (131 atoms): 1,252 s on 8 vCPUs (Intel Xeon).", "search for a cluster's structures on the learned potential PET-OMat-S v1.0.0 (131 atoms): 1,790 s on 8 vCPUs (AMD EPYC).", "r²SCAN+rVV10 points of a first look at a cluster (first steps chosen on PET-MAD-S v1.6.0, corrected to them), in the DFT code, 3 runs (131 atoms): 523 to 964 s each on 8 vCPUs (AMD EPYC 9755).", "r²SCAN+rVV10 points of a first look at a cluster (first steps chosen on PET-OMat-S v1.0.0, corrected to them), in the DFT code, 11 runs (131 atoms): 371 to 1,031 s each on 8 vCPUs (AMD EPYC, AMD EPYC 9755, Intel Xeon).", "r²SCAN+rVV10 points of a first look at a cluster, in the DFT code, 6 runs (131 atoms): 361 to 677 s each on 8 vCPUs (AMD EPYC 9755, Intel Xeon).", "r²SCAN+rVV10 points that relax a cluster (first steps chosen on PET-OMat-S v1.0.0, corrected to them), in the DFT code, 6 runs (131 atoms): 1,541 to 4,851 s each on 8 vCPUs (AMD EPYC, AMD EPYC 9755, Intel Xeon).", "r²SCAN+rVV10 points that relax a cluster, in the DFT code, 3 runs (131 atoms): 117 to 196 s each on 8 vCPUs (AMD EPYC 9755, Intel Xeon).", "r²SCAN+rVV10 points that relax a cluster (first steps chosen on PET-MAD-S v1.6.0, corrected to them), in the DFT code (131 atoms): 1,444 s on 8 vCPUs (AMD EPYC 9755).", "r²SCAN+rVV10 points that relax a cluster, with the search for lower states, in the DFT code, 2 runs (131 atoms): 769 to 957 s each on 16 vCPUs (AMD EPYC 9755, Intel Xeon 6975P-C).", "r²SCAN+rVV10 points that relax a cluster, with the search for lower states (first steps chosen on PET-MAD-S v1.6.0, corrected to them), in the DFT code (131 atoms): 3,260 s on 16 vCPUs (Intel Xeon).", "PBEsol points that relax a cluster, with the search for lower states (first steps chosen on PET-MAD-S v1.6.0, corrected to them), in the DFT code (131 atoms): 624 s on 16 vCPUs (AMD EPYC).", "rev-vdW-DF2 points that relax a cluster, with the search for lower states (first steps chosen on PET-MAD-S v1.6.0, corrected to them), in the DFT code (131 atoms): 816 s on 16 vCPUs (AMD EPYC).", "r²SCAN+rVV10 single points of a cluster lifted off its slab, with the search for lower states, in the DFT code (5 atoms): 646 s on 8 vCPUs (Intel Xeon)."]}